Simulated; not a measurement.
{"series": "Adsorption of the methylaluminium chlorides on amorphous SiO₂ with 4.1 F per nm²", "what_changes": "the number of Cl", "about": "These values are gathered from the members' own records, and the series may have further members that aren't given here. A pair of members is compared in the methods that have both. The methods disagree on it if two put it in opposite orders, each by more than any stated margin, and it's otherwise too close to tell if one is within that margin. Signs are counted likewise. A percentage is null where the mean size is within the margin. Agreement between methods doesn't show that they're right.", "quantities": [{"quantity": "adsorption energy, in eV", "methods_and_checks": ["Plane-wave PAW DFT, with one adsorbate in a periodic slab's cell. A learned potential proposed the poses, r²SCAN+rVV10 relaxed the best, and the other functionals took its lowest structure, which they relaxed again on metals and left as it was elsewhere, so another form may be lower in them. Each value is for the lowest structure found in which the adsorbate stays whole, counted from the clean slab and the free adsorbate, and is negative for binding. A member that reacted in every start, or in effect in its lowest structure, is missing. Reactions weren't searched for and no barrier was calculated, so a member with no remark on a lower product may be only metastable too. Members can also differ in their cell, as each one's coverage shows, and unlike surfaces in their slab's thickness and in how fully they're ended."], "members": [{"member": "AlMe3", "note": "0.7 per nm²; Al partly bonded to the surface's F at 2.26 Å, reaching below the outermost atoms; counted from a metastable form of the clean slab; counted from the monomer, though its vapour can be largely dimers; the search also met a lower product of a reaction, at -2.20 eV in r²SCAN+rVV10; its class is unchecked against measurements", "r²SCAN+rVV10": -0.59, "rev-vdW-DF2": -0.47, "RPBE-D3": -0.43, "HSE06-D3": -0.63, "ωB97M-V": -0.61}, {"member": "AlMe2Cl", "note": "0.7 per nm²; Al bonded to the surface's F at 2.13 Å, reaching below the outermost atoms; counted from a metastable form of the clean slab; counted from the monomer, though its vapour can be largely dimers; the search also met a lower product of a reaction, at -2.08 eV in r²SCAN+rVV10; its class is unchecked against measurements", "r²SCAN+rVV10": -0.71, "rev-vdW-DF2": -0.55, "RPBE-D3": -0.48, "HSE06-D3": -0.73, "ωB97M-V": -0.73}, {"member": "AlCl3", "note": "0.7 per nm²; Al bonded to the surface's O at 1.97 Å; counted from a metastable form of the clean slab; counted from the monomer, though its vapour can be largely dimers; its class is unchecked against measurements", "r²SCAN+rVV10": -0.89, "rev-vdW-DF2": -0.7, "RPBE-D3": -0.64, "HSE06-D3": -0.91, "ωB97M-V": -0.89}], "agreement": {"margin": 0.05, "all methods": {"on_each_member's_sign": {"agree": 3, "disagree": 0}, "on_each_pair's_order": {"agree": 2, "disagree": 0, "too_close_to_tell": 1}}, "rev-vdW-DF2 against r²SCAN+rVV10": {"on_each_member's_sign": {"agree": 3, "disagree": 0}, "on_each_pair's_order": {"agree": 3, "disagree": 0}, "mean_difference": 0.157, "mean_absolute_difference_as_percent_of_the_mean_size": 21.5, "mean_absolute_difference_in_changes_between_members_as_percent_of_their_mean_size": 23.3}, "RPBE-D3 against r²SCAN+rVV10": {"on_each_member's_sign": {"agree": 3, "disagree": 0}, "on_each_pair's_order": {"agree": 2, "disagree": 0, "too_close_to_tell": 1}, "mean_difference": 0.213, "mean_absolute_difference_as_percent_of_the_mean_size": 29.2, "mean_absolute_difference_in_changes_between_members_as_percent_of_their_mean_size": 30.0}, "HSE06-D3 against r²SCAN+rVV10": {"on_each_member's_sign": {"agree": 3, "disagree": 0}, "on_each_pair's_order": {"agree": 3, "disagree": 0}, "mean_difference": -0.0267, "mean_absolute_difference_as_percent_of_the_mean_size": 3.7, "mean_absolute_difference_in_changes_between_members_as_percent_of_their_mean_size": 6.7}, "ωB97M-V against r²SCAN+rVV10": {"on_each_member's_sign": {"agree": 3, "disagree": 0}, "on_each_pair's_order": {"agree": 3, "disagree": 0}, "mean_difference": -0.0133, "mean_absolute_difference_as_percent_of_the_mean_size": 1.8, "mean_absolute_difference_in_changes_between_members_as_percent_of_their_mean_size": 6.7}}}]}